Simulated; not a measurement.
{"formula": "Gd5As2O10I", "space_group": "C2/m", "property": "effective masses", "method": {"name": "r²SCAN without spin–orbit coupling or phonons, as the bare bands' conductivity masses, averaged over each edge's carriers at 300 K", "program": "The DFT code and BoltzTraP2 26.3.1", "known_error": "We have no test on magnets or on bands as narrow as its holes', whose masses depend strongly on the functional, and whose real carriers often hop as small polarons."}, "notes": ["A carrier's mass is the harmonic mean over directions.", "The distance to the next band is the least at one k-point, among the states within 0.1 eV of the edge.", "The moments are held in their order, which a real crystal may have lost at 300 K. Another order, even of nearly the same energy, can halve or double a heavy mass.", "The remaining notes are on the crystal's structure and ground state.", "The gap in r²SCAN is typically 20 to 30% too narrow, by our tests.", "r²SCAN can choose the wrong magnetic order, or give one to a crystal that really has none."], "values": {"electron_mass_mₑ": 2.5, "electron_masses_by_direction_mₑ": {"along b": 1.6, "at 13° from the normal to the ab plane": 2.1, "at 13° from a": 8.4}, "electron_density_of_states_mass_mₑ": 2.1, "effective_density_of_conduction_states_at_300_K_per_cm3": 7.8e+19, "distance_to_the_next_conduction_band_of_its_spin_eV": 0.06, "hole_mass_mₑ": 9.5, "hole_masses_by_direction_mₑ": {"at 5° from a": 7.7, "along b": 8.5, "at 5° from the normal to the ab plane": 15}, "hole_density_of_states_mass_mₑ": 13, "effective_density_of_valence_states_at_300_K_per_cm3": 1.1e+21, "distance_to_the_next_valence_band_of_its_spin_eV": 0.0}, "structure": {"cell": {"a": 12.246, "b": 5.639, "c": 9.038, "beta": 116.51}, "sites": [["Gd", "2a", 0, 0, 0], ["Gd", "4i", 0.256, 0, 0.8806], ["Gd", "4i", 0.4977, 0, 0.7126], ["As", "4i", 0.2204, 0, 0.3852], ["O", "4i", 0.365, 0, 0.3927], ["O", "8j", 0.1189, 0.2536, 0.9141], ["O", "8j", 0.1438, 0.236, 0.2399], ["I", "2c", 0, 0, 0.5]], "relaxed_in": "r²SCAN", "starting_structure": "a guess, made by putting other elements into another crystal's structure, and relaxing or resizing it with learned potentials"}, "ground_state": {"method": "r²SCAN", "program": "dft", "energy_above_hull_meV_per_atom": 0, "magnetic_order": "antiferromagnetic"}, "notes_on_the_results": {"notes": ["The magnetic cell is twice as large as the crystal's primitive cell. That folds the bands, so the next band can be the same one, brought from another wavevector."]}, "run_times": {"this_property": ["r²SCAN single point with band energies, 9 runs (36 atoms, 80 k-points, spin-polarised): from 17 s (bands at 1 k-point) to 4.2 min (bands at 160 k-points) on 16 vCPUs, summing to 19 min.", "BoltzTraP2, band interpolation and Boltzmann transport (36 atoms, 26 bands, 453 irreducible k-points): 7 s on 4 vCPUs (AMD EPYC).", "Together these used 5.0 vCPU-hours."]}}